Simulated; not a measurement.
{"material": "Pnma NiGe(001) on R-3c Cr₂O₃(01-12)", "family": "metals on semiconductors and insulators", "design": {"substrate": "Cr2O3", "film": "NiGe", "fit": 1}, "method": "One abrupt interface between two stoichiometric slabs in vacuum, at 0 K, with the film strained to the substrate. Indices are on the axes of each space group's standard setting. Each crystal was relaxed beforehand in r²SCAN+rVV10 in VASP. The learned potential PET-MAD ranked its faces and endings, and with D3 chose the arrangement, and but for magnetic metals and some other magnets set the film's thinning and inner displacements and each slab's far face, which DFT holds as they are. r²SCAN+rVV10 in our DFT code (PAW, 480 eV, dipole correction) relaxed up to 6 Å on each side of the interface, and the same atoms of each slab alone, for up to three pairs of endings. The values are those of the pair with the highest work of separation less the cost of its two cuts, which is the potential's less what the bare slabs gain in DFT. Band edges are those of the unstrained bulk crystals in HSE06, plus any spin–orbit shift from r²SCAN in VASP, lined up by the atoms' potentials in each slab's middle, and followed to the interface along any field there.", "check_against_measurements": {"summary": "The barriers were compared with published measurements on 249 pairs, whatever face was measured and with a pair's two barriers related by its measured gap, and were 0.45 eV off for electrons and 0.53 for holes (root mean square), with the largest misses on wide gaps. Their differences between two substrates under one metal beat predicting none, though for electrons only narrowly without the gaps of over 5 eV, but those between two metals on one substrate didn't: they were 0.44 eV off against 0.38, though 70% of those measured at 0.2 eV or more had the right sign. The works were compared with those of 62 pairs, mostly from liquid drops on ceramics or glass and then raised by 28% (the median by which the solid metals' calculated surface energies exceed their liquids' measured surface tensions), and were 0.76 J/m² too high on average, most of all on nitrides, SiC and diamond, and their differences were worse than predicting none (1.04 against 0.54 J/m²). The dipole is unchecked. Where two metals' barriers were calculated to differ by 0.65 eV or more, the measured difference was typically a third of that, so a ranking of metals is the calculation's, and may not hold in real contacts. The 25 electron barriers that were calculated at 0.6 eV or less, with 1.5 eV or more for holes, were 0.5 eV too low on average. About a fifth of the library was added after this comparison: most of its magnets, ordered alloys and semimetals, every crystal of over 24 atoms, and those with Pr, Nd or a noble gas. Eleven electron barriers with those metals, seven of them Cr's, were then 0.77 eV off, or 0.43 without Cr on BN, which was 2.2 eV too low. Three more were stopped unfinished.", "properties": {"electron barrier": {"bar": "missed, with an error in a change of substrate of 0.63 eV, against a bar of 0.40 and 1.31 for predicting no change", "least_change_taken_as_resolved": "0.65 eV"}, "hole barrier": {"bar": "missed, with an error in a change of substrate of 0.80 eV, against a bar of 0.40 and 1.71 for predicting no change", "least_change_taken_as_resolved": "0.8 eV"}}, "failed": {"a barrier's change between two metals on one substrate": "an error of 0.44 eV, against a bar of 0.40 and 0.38 for predicting no change", "work of separation": "an error in a change of 1.04 J/m², against a bar of 0.45 and 0.54 for predicting no change"}}, "known_limit": "Against measurements of liquid metals on crystals with a gap, this method's works of separation did worse than predicting no change. They are those of ideal, clean faces, and can be many times the measured ones, above all on diamond, SiC and nitrides. Our DFT code often warns that a k-mesh, which is shifted off Γ, lacks the crystal's symmetry. For 107 bulk crystals with that warning, the HSE06 gaps were within 0.1 eV of VASP's. Its effect on the slabs is untested.", "warnings": ["HSE06 can miss a magnet's gap by over 1 eV. It makes those of iron(III)'s and chromium(III)'s oxides too wide, and those of manganese(II)'s compounds too narrow.", "Nothing tests how far the two crystals would react in time, or whether this interface could be grown. Other faces, endings or oxygen contents can give very different values."], "caution": "Some of these results are doubtful; see the notes after them.", "substrate": {"formula": "Cr2O3", "space_group": "R-3c", "lattice_lengths_A": [4.943, 4.943, 13.626], "face": "(01-12)", "cells_in_the_ending": 1, "outer_planes_before_relaxing": "O₂, Cr₂ at 0.4 Å, O₂ at 1.1 Å, Cr₂ at 1.8 Å", "on_the_relaxed_bare_face": "each element's outermost atom lies at a depth of 0.0 Å for O and 0.5 Å for Cr", "space_group_note": "The group is that without the spins. The cell was relaxed in a magnetic order of lower symmetry.", "hse06_gap_eV": 4.54, "r2scan_rvv10_gap_without_spin_orbit_coupling_eV": 2.59, "spin_orbit_coupling_included": false, "bare_ionisation_energy_eV": 6.88, "bare_electron_affinity_eV": 2.33}, "film": {"formula": "NiGe", "space_group": "Pnma", "lattice_lengths_A": [5.315, 3.426, 5.777], "face": "(001)", "cells_in_the_ending": 1, "outer_planes_before_relaxing": "Ge, Ni at 0.6 Å, Ni at 1.3 Å, Ge at 1.9 Å", "on_the_relaxed_bare_face": "each element's outermost atom lies at a depth of 0.0 Å for Ge and 1.1 Å for Ni", "note": "The lattice lengths are the unstrained crystal's, and the bare levels the strained film's.", "bare_work_function_eV": 4.67}, "fit": "3 cells of NiGe(001) on 2 of Cr₂O₃(01-12), with [100] along [01-1-1], in 53.0 Å² and 148 atoms; the film is strained by +0.9% and −3.8% in the plane and +1.7% along its normal", "values": {"electron_barrier_eV": 2.49, "hole_barrier_eV": 2.05, "work_of_separation_J_per_m2": 1.11, "shortest_distance_across_A": 1.86, "interface_dipole_eV": -0.16}, "standard_errors": {}, "definitions": {"electron_barrier_eV": "The substrate's conduction edge less the Fermi level.", "hole_barrier_eV": "The Fermi level less the substrate's valence edge.", "work_of_separation_J_per_m2": "The energy to part the interface into two relaxed slabs, with the film still strained.", "shortest_distance_across_A": "The shortest distance between an atom of the substrate and one of the film.", "interface_dipole_eV": "How far joining raises the film's levels against the substrate's, from where a common vacuum level puts them."}, "search": ["the learned potential PET-MAD, with D3's dispersion, relaxed 32 placings, and has a work of separation of 1.43 J/m² for this one", "Cr₂O₃ ends, before relaxing and in one cell of its face, in O₂, Cr₂ at 0.4 Å, O₂ at 1.1 Å, Cr₂ at 1.8 Å", "NiGe ends, before relaxing and in one cell of its face, in Ge, Ni at 0.6 Å, Ni at 1.3 Å, Ge at 1.9 Å", "the potential has no spin, and was given Ga in place of Cr"], "other_endings": [], "bonding": "shortest distance across 1.86 Å (Ge–O, the film's atom first); contacts within 1.17 times their covalent radii and 0.7 Å of both atoms' shortest: Ge–O 3.8 per nm² at 1.86–1.91 Å, Ni–O 1.9 per nm² at 2.15 Å, Ni–Cr 3.8 per nm² at 2.41–2.90 Å, Ge–Cr 1.9 per nm² at 2.52 Å", "magnetism": ["bulk Cr₂O₃ is antiferromagnetic, with 2.8 µB on Cr, which came lowest from 10 collinear starts in VASP's r²SCAN before it was relaxed, by 23 meV for each magnetic atom; longer and non-collinear orders weren't tried, and the real crystal's may differ", "in our DFT code's spheres, which differ from VASP's, its magnetic atoms nearest the interface have 2.3 µB on Cr, against 2.3 µB on Cr at the bare face; inside the slab they have 2.3 to 2.4 µB on Cr", "Cr₂O₃'s cells are counted as magnetic ones, and its slab's moments needn't cancel", "with spins started as in the bulk, the joined cell has 0.0 µB, and its parts 0.0"], "moments_of_the_structures_atoms_bohr_magnetons": [-0.02, -0.02, -2.3, -2.3, -0.02, -0.02, 2.3, 2.3, 0.01, 0.01, -0.0, -0.0, -2.29, -2.29, 0.0, 0.0, 2.35, 2.35, 0.0, 0.0, 0.0, -0.0, -2.34, -2.34, 0.0, 0.0, 2.34, 2.34, -0.0, 0.0, 0.0, 0.0, -2.34, -2.34, -0.0, -0.0, 2.34, 2.24, 0.0, 0.0, -0.02, -0.01, -2.23, -2.3, 0.02, 0.0, 2.34, 2.25, 0.01, 0.01, -0.02, -0.02, -2.3, -2.3, -0.02, -0.02, 2.3, 2.3, 0.01, 0.01, -0.0, -0.0, -2.29, -2.29, 0.0, 0.0, 2.35, 2.35, 0.0, 0.0, -0.0, -0.0, -2.34, -2.34, 0.0, 0.0, 2.34, 2.34, 0.0, -0.0, -0.0, 0.0, -2.34, -2.34, -0.0, -0.0, 2.34, 2.33, -0.01, 0.01, 0.0, -0.0, -2.23, -2.27, 0.02, 0.03, 2.31, 2.35, 0.02, 0.01, 0.0, 0.0, 0.0, -0.0, -0.0, -0.0, -0.0, -0.0, -0.0, -0.01, -0.0, 0.0, -0.0, -0.0, 0.0, -0.0, -0.0, -0.0, -0.0, -0.0, -0.0, -0.0, -0.0, -0.0, -0.0, -0.01, -0.0, -0.0, -0.0, -0.0, 0.01, -0.03, -0.0, -0.0, 0.0, -0.0, -0.0, -0.0, -0.0, -0.0, -0.0, -0.01, -0.0, -0.0, -0.0, 0.01, 0.01, -0.0], "structure": {"cell_A": [[0.0, 5.364, 0.0], [-9.886, 0.0, 0.0], [0.0, 0.0, 43.2]], "symbols": "O O Cr Cr O O Cr Cr O O O O Cr Cr O O Cr Cr O O O O Cr Cr O O Cr Cr O O O O Cr Cr O O Cr Cr O O O O Cr Cr O O Cr Cr O O O O Cr Cr O O Cr Cr O O O O Cr Cr O O Cr Cr O O O O Cr Cr O O Cr Cr O O O O Cr Cr O O Cr Cr O O O O Cr Cr O O Cr Cr O O Ge Ni Ni Ge Ge Ni Ni Ge Ge Ni Ni Ge Ge Ni Ni Ge Ge Ni Ni Ge Ge Ni Ni Ge Ge Ni Ni Ge Ge Ni Ni Ge Ge Ni Ni Ge Ge Ni Ni Ge Ge Ni Ni Ge Ge Ni Ni Ge", "substrate_atoms": 100, "positions_from_the_learned_potential_A": [[-3.21, 1.16, 7.04], [-4.2, 3.84, 7.04], [-9.73, 0.25, 7.46], [-2.62, 2.94, 7.46], [-0.96, 1.76, 8.02], [-1.51, 4.44, 8.02], [-2.44, 0.57, 8.83], [-0.03, 3.26, 8.83], [-4.17, 5.18, 9.27], [-3.24, 2.5, 9.27], [-0.76, 3.41, 10.61], [-1.71, 0.73, 10.61], [-2.47, 2.64, 11.01], [-9.88, 5.32, 11.01], [-3.42, 4.1, 11.77], [-3.99, 1.42, 11.77], [-0.0, 2.98, 12.47], [-2.47, 0.3, 12.47], [-1.71, 2.12, 12.88], [-0.76, 4.8, 12.88], [-3.23, 0.31, 14.27], [-4.18, 2.99, 14.27], [-0.0, 4.81, 14.69], [-2.47, 2.13, 14.69], [-0.95, 1.01, 15.39], [-1.52, 3.69, 15.39], [-2.47, 5.26, 16.09], [-0.0, 2.57, 16.09], [-4.18, 4.39, 16.5], [-3.23, 1.71, 16.5], [-0.76, 2.59, 17.9], [-1.71, 5.27, 17.9], [-2.47, 1.73, 18.31], [-0.0, 4.41, 18.31], [-3.45, 3.24, 19.04], [-3.99, 0.57, 19.03], [-0.01, 2.06, 19.8], [-2.48, 4.73, 19.73], [-1.69, 1.28, 20.14], [-0.79, 3.93, 20.16], [-3.17, 4.92, 21.49], [-4.13, 2.19, 21.55], [-0.21, 4.12, 21.95], [-2.39, 1.23, 21.94], [-0.89, 0.28, 22.7], [-1.52, 2.81, 22.84], [-2.65, 3.21, 24.29], [-9.79, 1.75, 23.52], [-4.44, 3.57, 23.8], [-3.39, 1.2, 23.94], [-8.16, 1.16, 7.04], [-9.14, 3.84, 7.04], [-4.79, 0.25, 7.46], [-7.57, 2.94, 7.46], [-5.9, 1.76, 8.02], [-6.45, 4.44, 8.02], [-7.38, 0.57, 8.83], [-4.98, 3.26, 8.83], [-9.11, 5.18, 9.27], [-8.18, 2.5, 9.27], [-5.7, 3.41, 10.61], [-6.65, 0.73, 10.61], [-7.42, 2.64, 11.01], [-4.94, 5.32, 11.01], [-8.37, 4.1, 11.77], [-8.94, 1.42, 11.77], [-4.94, 2.98, 12.47], [-7.41, 0.3, 12.47], [-6.65, 2.12, 12.88], [-5.7, 4.8, 12.88], [-8.17, 0.31, 14.27], [-9.13, 2.99, 14.27], [-4.94, 4.81, 14.69], [-7.41, 2.13, 14.69], [-5.89, 1.01, 15.39], [-6.46, 3.69, 15.39], [-7.41, 5.26, 16.09], [-4.94, 2.57, 16.09], [-9.13, 4.39, 16.5], [-8.17, 1.71, 16.5], [-5.7, 2.59, 17.9], [-6.65, 5.27, 17.9], [-7.41, 1.73, 18.31], [-4.94, 4.41, 18.31], [-8.38, 3.22, 19.08], [-8.92, 0.55, 19.08], [-4.93, 2.06, 19.78], [-7.4, 4.7, 19.77], [-6.65, 1.25, 20.15], [-5.69, 3.94, 20.19], [-8.24, 4.87, 21.54], [-9.16, 2.26, 21.63], [-4.78, 4.18, 21.91], [-7.49, 1.37, 21.83], [-5.91, 0.17, 22.67], [-6.55, 2.81, 22.64], [-7.51, 4.3, 23.23], [-5.04, 1.8, 23.21], [-9.02, 3.51, 24.04], [-8.03, 0.81, 23.79], [-5.54, 2.46, 36.16], [-7.19, 3.99, 35.53], [-7.19, 1.38, 34.91], [-5.54, 5.13, 34.33], [-7.19, 3.04, 33.31], [-5.54, 1.41, 32.67], [-5.54, 4.12, 32.01], [-7.19, 0.38, 31.33], [-5.56, 2.42, 30.42], [-7.12, 4.07, 29.69], [-7.15, 1.42, 29.02], [-5.55, 5.15, 28.3], [-7.19, 3.05, 27.27], [-5.51, 1.45, 26.67], [-5.57, 4.25, 26.0], [-7.35, 0.51, 25.56], [-8.83, 2.46, 36.16], [-0.6, 3.99, 35.53], [-0.6, 1.38, 34.91], [-8.84, 5.13, 34.33], [-0.6, 3.04, 33.31], [-8.84, 1.41, 32.67], [-8.83, 4.12, 32.01], [-0.6, 0.38, 31.33], [-8.78, 2.44, 30.4], [-0.57, 4.04, 29.78], [-0.58, 1.39, 29.13], [-8.82, 5.06, 28.41], [-0.57, 3.08, 27.52], [-8.89, 1.43, 26.99], [-8.96, 4.14, 26.05], [-0.66, 0.54, 25.56], [-2.24, 2.46, 36.16], [-3.89, 3.99, 35.53], [-3.89, 1.38, 34.91], [-2.24, 5.13, 34.33], [-3.89, 3.04, 33.31], [-2.25, 1.41, 32.67], [-2.24, 4.12, 32.01], [-3.89, 0.38, 31.33], [-2.28, 2.45, 30.38], [-3.99, 4.07, 29.71], [-3.94, 1.42, 29.05], [-2.25, 5.12, 28.51], [-3.95, 3.1, 27.37], [-2.24, 1.49, 27.02], [-2.13, 4.22, 26.27], [-3.71, 0.38, 25.58]], "relaxed_positions_A": [[-3.21, 1.16, 7.04], [-4.2, 3.84, 7.04], [-9.73, 0.25, 7.46], [-2.62, 2.94, 7.46], [-0.96, 1.76, 8.02], [-1.51, 4.44, 8.02], [-2.44, 0.57, 8.83], [-0.03, 3.26, 8.83], [-4.17, 5.18, 9.27], [-3.24, 2.5, 9.27], [-0.76, 3.41, 10.61], [-1.71, 0.73, 10.61], [-2.47, 2.64, 11.01], [-9.88, 5.32, 11.01], [-3.42, 4.1, 11.77], [-3.99, 1.42, 11.77], [0.0, 2.98, 12.47], [-2.47, 0.3, 12.47], [-1.71, 2.12, 12.88], [-0.76, 4.8, 12.88], [-3.23, 0.31, 14.27], [-4.18, 2.99, 14.27], [0.0, 4.81, 14.69], [-2.47, 2.13, 14.69], [-0.95, 1.01, 15.39], [-1.52, 3.69, 15.39], [-2.47, 5.26, 16.09], [0.0, 2.57, 16.09], [-4.18, 4.39, 16.5], [-3.23, 1.71, 16.5], [-0.76, 2.59, 17.9], [-1.71, 5.27, 17.9], [-2.47, 1.73, 18.31], [0.0, 4.41, 18.31], [-3.43, 3.28, 19.01], [-4.0, 0.62, 18.99], [-0.01, 2.18, 19.72], [-2.48, 4.85, 19.71], [-1.71, 1.3, 20.13], [-0.77, 3.98, 20.15], [-3.26, 4.87, 21.42], [-4.2, 2.17, 21.55], [-0.06, 4.04, 22.0], [-2.47, 1.16, 21.93], [-0.87, 0.28, 22.57], [-1.52, 2.81, 22.73], [-2.57, 2.89, 24.31], [-9.83, 1.78, 23.28], [-4.3, 3.57, 23.82], [-3.33, 1.1, 23.74], [-8.16, 1.16, 7.04], [-9.14, 3.84, 7.04], [-4.79, 0.25, 7.46], [-7.57, 2.94, 7.46], [-5.9, 1.76, 8.02], [-6.45, 4.44, 8.02], [-7.38, 0.57, 8.83], [-4.98, 3.26, 8.83], [-9.11, 5.18, 9.27], [-8.18, 2.5, 9.27], [-5.7, 3.41, 10.61], [-6.65, 0.73, 10.61], [-7.42, 2.64, 11.01], [-4.94, 5.32, 11.01], [-8.37, 4.1, 11.77], [-8.94, 1.42, 11.77], [-4.94, 2.98, 12.47], [-7.41, 0.3, 12.47], [-6.65, 2.12, 12.88], [-5.7, 4.8, 12.88], [-8.17, 0.31, 14.27], [-9.13, 2.99, 14.27], [-4.94, 4.81, 14.69], [-7.41, 2.13, 14.69], [-5.89, 1.01, 15.39], [-6.46, 3.69, 15.39], [-7.41, 5.26, 16.09], [-4.94, 2.57, 16.09], [-9.13, 4.39, 16.5], [-8.17, 1.71, 16.5], [-5.7, 2.59, 17.9], [-6.65, 5.27, 17.9], [-7.41, 1.73, 18.31], [-4.94, 4.41, 18.31], [-8.37, 3.29, 19.01], [-8.93, 0.61, 19.01], [-4.94, 2.17, 19.72], [-7.41, 4.84, 19.7], [-6.65, 1.3, 20.11], [-5.7, 3.99, 20.13], [-8.22, 4.87, 21.5], [-9.1, 2.24, 21.5], [-4.87, 4.03, 21.92], [-7.42, 1.31, 21.87], [-5.9, 0.19, 22.6], [-6.52, 2.89, 22.57], [-7.46, 4.41, 23.24], [-5.07, 1.84, 23.28], [-9.09, 3.59, 23.83], [-8.1, 0.91, 23.69], [-5.53, 2.5, 36.04], [-7.18, 4.03, 35.41], [-7.18, 1.42, 34.79], [-5.53, 5.18, 34.21], [-7.18, 3.09, 33.2], [-5.53, 1.46, 32.55], [-5.53, 4.16, 31.89], [-7.18, 0.42, 31.21], [-5.55, 2.45, 30.31], [-7.07, 4.13, 29.54], [-7.14, 1.45, 28.89], [-5.54, 5.19, 28.07], [-7.19, 3.0, 27.03], [-5.39, 1.46, 26.36], [-5.59, 4.23, 25.8], [-7.33, 0.58, 25.41], [-8.83, 2.5, 36.04], [-0.59, 4.03, 35.41], [-0.59, 1.42, 34.79], [-8.83, 5.18, 34.21], [-0.59, 3.09, 33.2], [-8.83, 1.46, 32.55], [-8.83, 4.16, 31.89], [-0.59, 0.42, 31.21], [-8.76, 2.49, 30.27], [-0.55, 4.09, 29.66], [-0.58, 1.42, 29.01], [-8.79, 5.08, 28.27], [-0.54, 3.1, 27.4], [-8.92, 1.43, 26.83], [-8.98, 4.18, 25.89], [-0.71, 0.6, 25.37], [-2.24, 2.5, 36.04], [-3.88, 4.03, 35.41], [-3.88, 1.42, 34.79], [-2.24, 5.18, 34.21], [-3.88, 3.09, 33.2], [-2.24, 1.46, 32.55], [-2.24, 4.16, 31.89], [-3.88, 0.42, 31.21], [-2.28, 2.51, 30.26], [-4.01, 4.13, 29.57], [-3.94, 1.47, 28.93], [-2.25, 5.17, 28.39], [-3.93, 3.15, 27.21], [-2.28, 1.55, 26.87], [-2.04, 4.28, 26.2], [-3.63, 0.25, 25.37]], "largest_force_eV_per_A": 0.051}, "notes_on_the_results": {"warnings": ["The joined cell has rearranged, moving an atom of Cr in Cr₂O₃ by 1.8 Å, and another search could end elsewhere."]}, "run_times": ["structure search with the learned potential PET-MAD and D3 (148 atoms): 301 s on 16 vCPUs (AMD EPYC).", "r²SCAN+rVV10 potentials and edges of a bulk crystal in our DFT code (10 atoms): 21 s on 16 vCPUs (AMD EPYC).", "HSE06 band edges of a bulk crystal in our DFT code (10 atoms): 43 s on 16 vCPUs (Intel Xeon).", "r²SCAN+rVV10 relaxation of a slab in our DFT code, 4 runs (48 to 148 atoms): 184 to 4,115 s each on 16 vCPUs (Intel Xeon).", "r²SCAN+rVV10 single point of a slab in our DFT code (148 atoms): 4,860 s on 60 vCPUs (Intel Xeon).", "r²SCAN+rVV10 single point of a slab in our DFT code, 2 runs (48 to 100 atoms): 79 to 228 s each on 16 vCPUs (Intel Xeon)."]}